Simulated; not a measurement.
{"formula": "FrSF5", "space_group": "Pnma", "property": "orbital make-up of the electronic states", "method": {"name": "r²SCAN, with Löwdin's projections of the states", "program": "our DFT code", "known_error": "In our tests on 61 crystals, our DFT code and VASP agreed within 0.05 eV on a centre and 1 point on a share nine times in ten, but another choice of orbitals often changes a share by 10 to 60% of itself, and typically moves a centre by 0.1 eV, or by 0.3 for an early metal's d and 0.7 for a metal's p."}, "notes": ["Our DFT code projects the states on free atoms' orbitals, made orthogonal by Löwdin's method, and our own script averages over energy, so counts and shares are approximate.", "A shell's centre is the mean energy of the middle 80% of its filled states, over all its element's atoms, and its marks are the means around their 10% and 90% points. Its count includes its share of the bonds, so a formally empty shell has one too.", "What a shell has below the lowest energy that is counted, as in the 2s bands of N, O and F, is left out, so its count can be short.", "Energies are from the valence-band top, and states are counted down to −12 eV. A shell may have gaps between its marks, so its centre is a mean and needn't be a level. Weight in a distant band can pull a mark far out, and the centre too.", "The shares of the highest filled and the lowest empty state are means over any states that are degenerate with them. Those within 0.3 eV can differ, since a flatter band nearby can outweigh that state.", "The rest of the states lies in shells that aren't named, such as most elements' outer s, or in no orbital, as between the atoms. Most metals' empty p shells aren't projected on, so their neighbours' counts and shares take in part of that weight.", "The values leave out spin–orbit coupling.", "The remaining notes are on the crystal's structure and ground state.", "Nearly all the compounds of Fr from which the hull is built are copies of like elements' compounds, so a missing competing phase is likelier than usual.", "The gap of a halide in r²SCAN is typically 25 to 35% too narrow, by our tests."], "values": {"filled_shells": {"S 3p": {"electrons_per_atom": 1.8, "centre_eV": -6.21, "lower_mark_eV": -7.4, "upper_mark_eV": -0.1}, "F 2p": {"electrons_per_atom": 5.4, "centre_eV": -3.64, "lower_mark_eV": -7.0, "upper_mark_eV": -1.9}}, "shares_within_0.3_eV_of_the_valence_band_top_percent": {"F 2p": 59, "S 3p": 16, "the rest": 25}, "shares_within_0.3_eV_of_the_conduction_band_bottom_percent": {"S 3p": 42, "F 2p": 29, "the rest": 29}, "shares_of_the_highest_filled_state_percent": {"F 2p": 60, "S 3p": 17, "the rest": 24}, "shares_of_the_lowest_empty_state_percent": {"S 3p": 42, "F 2p": 29, "the rest": 30}}, "structure": {"cell": {"a": 10.106, "b": 6.677, "c": 8.247}, "sites": [["Fr", "4c", 0.1591, 0.25, 0.1513], ["S", "4c", 0.0956, 0.25, 0.6495], ["F", "4c", 0.2484, 0.25, 0.7028], ["F", "8d", 0.079, 0.0617, 0.8], ["F", "8d", 0.1421, 0.0683, 0.5108]], "relaxed_in": "r²SCAN", "starting_structure": "a guess, made by putting other elements into another crystal's structure, with its cell estimated from like compounds, by learned potentials and a fit to DFT's volumes"}, "ground_state": {"method": "r²SCAN", "program": "our DFT code", "energy_above_hull_meV_per_atom": 0, "magnetic_order": "none"}, "run_times": {"this_property": ["Our DFT code, r²SCAN single point with density of states (28 atoms, 36 k-points, 378-point k-mesh for the density of states): 83 s on 16 vCPUs (Intel Xeon)."]}}